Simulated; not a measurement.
{"material": "P3₁21 GaPO₄(10-10) on P6₃/mmc BaNiO₃(10-10)", "family": "junctions of semiconductors and insulators", "design": {"substrate": "BaNiO3", "film": "GaPO4", "fit": 1}, "method": "One abrupt interface between two stoichiometric slabs in vacuum, at 0 K, with the film strained to the substrate. Indices are on the axes of each space group's standard setting. Each crystal was relaxed beforehand in r²SCAN+rVV10 in VASP. The learned potential PET-MAD ranked its faces and endings, and with D3 chose the arrangement, and but for magnetic metals and some other magnets set the film's thinning and inner displacements and each slab's far face, which DFT holds as they are. r²SCAN+rVV10 in our DFT code (PAW, 480 eV, dipole correction) relaxed up to 6 Å on each side of the interface, and the same atoms of each slab alone, for up to three pairs of endings. The values are those of the pair with the highest work of separation less the cost of its two cuts, which is the potential's less what the bare slabs gain in DFT. That pair's bare film is then compared, by its shape, with a table, made once beforehand, of the substrates that this library's calculations relaxed for the same cut of its face. Here the most like of them lies clearly above the lowest in a cell that tiles this one, of those with no more paired anions. So the film is also started from that lowest slab, strained to fit, and relaxed and run in the same way as the search's. It ends 0.14 J/m² lower, so the work of separation, the film's bare levels and the dipole are that film's. The field that carries the film's band edges to the interface in the joined cell is still fitted with the search's own film. Band edges are those of the unstrained bulk crystals in HSE06, plus any spin–orbit shift, lined up by the atoms' potentials in each slab's middle, and followed to the interface along any field there. The spin–orbit shifts of BaNiO₃ and GaPO₄ are from r²SCAN in VASP.", "check_against_measurements": {"summary": "The valence offsets were compared with published measurements on 103 pairs, whatever face was measured, and the conduction offsets on 40, many of them derived from measured gaps. They were 0.91 and 0.93 eV off (root mean square). Half of the valence offsets were within 0.38 eV, but 19 missed by over 1 eV, and the worst by 3.9 eV. Sorted afterwards, those with a face that is said to be made neutral by a partly filled plane, or with a warning of a field, did no better than predicting no change, and those with a gap of over 6 eV were about 1.2 eV off. The work and the dipole are unchecked. About a fifth of the library was added after this comparison: most of its magnets, ordered alloys and semimetals, every crystal of over 24 atoms, and those with Pr, Nd or a noble gas.", "properties": {"valence offset": {"bar": "missed, with a mean error in a change of 0.92 eV, against a bar of 0.35 and 1.76 for predicting no change", "least_change_taken_as_resolved": "0.95 eV"}, "conduction offset": {"bar": "missed, with a mean error in a change of 0.70 eV, against a bar of 0.35 and 1.42 for predicting no change", "least_change_taken_as_resolved": "0.95 eV"}}}, "warnings": ["Nothing tests how far the two crystals would react in time, or whether this interface could be grown. Other faces, endings or oxygen contents can give very different values."], "caution": "Some of these results are doubtful; see the notes after them.", "substrate": {"formula": "BaNiO3", "space_group": "P6_3/mmc", "lattice_lengths_A": [5.616, 5.616, 4.764], "face": "(10-10)", "cells_in_the_ending": 1, "outer_planes_before_relaxing": "BaO, O₂ at 0.9 Å, Ni₂ at 1.6 Å, O₂ at 2.3 Å", "on_the_relaxed_bare_face": "each element's outermost atom lies at a depth of 0.0 Å for O, 0.0 Å for Ba and 1.4 Å for Ni", "hse06_gap_eV": 3.16, "r2scan_rvv10_gap_without_spin_orbit_coupling_eV": 1.62, "spin_orbit_coupling_included": true, "bare_ionisation_energy_eV": 5.25, "bare_electron_affinity_eV": 2.09}, "film": {"formula": "GaPO4", "space_group": "P3_121", "lattice_lengths_A": [4.842, 4.842, 11.032], "face": "(10-10)", "cells_in_the_ending": 1, "outer_planes_before_relaxing": "O, PO at 1.3 Å, GaO at 1.9 Å, O₂ at 2.4 Å", "on_the_relaxed_bare_face": "each element's outermost atom lies at a depth of 0.0 Å for O, 1.0 Å for P and 1.4 Å for Ga", "note": "The lattice lengths are the unstrained crystal's, and the bare levels the strained film's.", "hse06_gap_eV": 6.71, "r2scan_rvv10_gap_without_spin_orbit_coupling_eV": 5.38, "spin_orbit_coupling_included": true, "bare_ionisation_energy_eV": 9.37, "bare_electron_affinity_eV": 2.65}, "fit": "1 cell of GaPO₄(10-10) on 2 of BaNiO₃(10-10), with [1-210] along [0001], in 53.5 Å² and 190 atoms; the film is strained by +1.8% and −1.6% in the plane and +0.1% along its normal", "values": {"valence_offset_eV": -1.8, "conduction_offset_eV": 1.75, "work_of_separation_J_per_m2": 0.82, "shortest_distance_across_A": 1.83, "interface_dipole_eV": 2.32, "alignment": "straddling (type I), with the lower conduction edge in BaNiO₃ and the higher valence edge in BaNiO₃"}, "standard_errors": {}, "definitions": {"valence_offset_eV": "The film's valence edge less the substrate's.", "conduction_offset_eV": "The film's conduction edge less the substrate's.", "work_of_separation_J_per_m2": "The energy to part the interface into two relaxed slabs, with the film still strained.", "shortest_distance_across_A": "The shortest distance between an atom of the substrate and one of the film.", "interface_dipole_eV": "How far joining raises the film's levels against the substrate's, from where a common vacuum level puts them."}, "search": ["the learned potential PET-MAD, with D3's dispersion, relaxed 32 placings, and has a work of separation of 0.86 J/m² for this one, against its own bare slabs", "BaNiO₃ ends, before relaxing and in one cell of its face, in BaO, O₂ at 0.9 Å, Ni₂ at 1.6 Å, O₂ at 2.3 Å", "GaPO₄ ends, before relaxing and in one cell of its face, in O, PO at 1.3 Å, GaO at 1.9 Å, O₂ at 2.4 Å", "GaPO₄ is chiral, and the search may have laid it in either hand"], "other_endings": [], "bonding": "shortest distance across 1.83 Å (Ga–O, the film's atom first); contacts within 1.17 times their covalent radii and 0.7 Å of both atoms' shortest: Ga–O 1.9 per nm² at 1.83 Å, O–Ba 5.6 per nm² at 2.69–2.85 Å, P–Ba 1.9 per nm² at 3.35 Å", "structure": {"cell_A": [[4.764, 0.0, 0.0], [0.0, 11.231, 0.0], [0.0, 0.0, 60.48]], "symbols": "Ba O O O Ni Ni O O O Ba Ba O O O Ni Ni O O O Ba Ba O O O Ni Ni O O O Ba Ba O O O Ni Ni O O O Ba Ba O O O Ni Ni O O O Ba Ba O O O Ni Ni O O O Ba Ba O O O Ni Ni O O O Ba Ba O O O Ni Ni O O O Ba Ba O O O Ni Ni O O O Ba Ba O O O Ni Ni O O O Ba O O P Ga O O O O Ga P O O O O O O P Ga Ga P O O O O O O Ga P O O O O O O P Ga Ga P O O O O O O Ga P O O O O O O P Ga Ga P O O O O O O Ga P O O O O O O P Ga Ga P O O O O O O Ga P O O O O Ga P O O", "substrate_atoms": 100, "positions_from_the_learned_potential_A": [[3.57, 2.81, 6.64], [3.57, 5.62, 6.64], [1.19, 4.34, 7.37], [1.19, 1.27, 7.36], [2.38, 5.62, 8.05], [0.01, 5.62, 8.05], [3.58, 1.26, 8.78], [3.58, 4.36, 8.78], [1.2, 5.62, 9.51], [1.19, 2.81, 9.75], [3.57, 5.62, 11.35], [3.57, 2.81, 11.53], [1.19, 1.56, 12.25], [1.19, 4.06, 12.25], [2.38, 2.81, 12.97], [0.0, 2.81, 12.97], [3.57, 4.06, 13.69], [3.57, 1.56, 13.69], [1.19, 2.81, 14.41], [1.19, 0.0, 14.59], [3.57, 2.81, 16.21], [3.57, 5.62, 16.39], [1.19, 4.37, 17.11], [1.19, 1.25, 17.11], [2.38, 5.62, 17.84], [0.0, 5.62, 17.84], [3.57, 1.25, 18.56], [3.57, 4.37, 18.56], [1.19, 5.62, 19.28], [1.19, 2.81, 19.46], [3.57, 5.62, 21.08], [3.57, 2.81, 21.26], [1.19, 1.56, 21.98], [1.19, 4.06, 21.98], [2.38, 2.81, 22.7], [0.0, 2.81, 22.7], [3.57, 4.06, 23.42], [3.57, 1.56, 23.42], [1.19, 2.81, 24.14], [1.22, 0.01, 24.32], [3.64, 2.8, 25.94], [3.41, 5.55, 26.28], [1.03, 4.29, 27.0], [1.34, 1.31, 26.8], [2.53, 0.04, 27.51], [0.14, 0.05, 27.5], [3.72, 1.29, 28.22], [3.42, 4.28, 28.39], [1.33, 0.04, 28.92], [1.4, 2.66, 29.17], [3.57, 8.43, 6.64], [3.57, 0.0, 6.64], [1.19, 9.96, 7.37], [1.19, 6.89, 7.36], [2.38, 0.0, 8.05], [0.01, 0.0, 8.05], [3.58, 6.87, 8.78], [3.58, 9.97, 8.78], [1.2, 0.0, 9.51], [1.19, 8.42, 9.75], [3.57, 11.23, 11.35], [3.57, 8.42, 11.53], [1.19, 7.17, 12.25], [1.19, 9.67, 12.25], [2.38, 8.42, 12.97], [0.0, 8.42, 12.97], [3.57, 9.67, 13.69], [3.57, 7.17, 13.69], [1.19, 8.42, 14.41], [1.19, 5.62, 14.59], [3.57, 8.42, 16.21], [3.57, 11.23, 16.39], [1.19, 9.98, 17.11], [1.19, 6.86, 17.11], [2.38, 11.23, 17.84], [0.0, 11.23, 17.84], [3.57, 6.86, 18.56], [3.57, 9.98, 18.56], [1.19, 11.23, 19.28], [1.19, 8.42, 19.46], [3.57, 11.23, 21.08], [3.57, 8.42, 21.26], [1.19, 7.17, 21.98], [1.19, 9.67, 21.98], [2.38, 8.42, 22.7], [0.0, 8.42, 22.7], [3.57, 9.67, 23.42], [3.57, 7.17, 23.42], [1.19, 8.42, 24.14], [1.19, 5.6, 24.38], [3.55, 8.42, 25.96], [3.71, 0.04, 26.04], [1.33, 10.02, 26.78], [1.02, 6.79, 27.0], [2.23, 5.55, 27.72], [4.59, 5.54, 27.72], [3.41, 6.81, 28.32], [3.72, 10.03, 28.14], [1.02, 5.49, 29.23], [1.05, 8.61, 29.13], [3.5, 10.78, 53.84], [1.38, 0.31, 52.64], [2.89, 11.15, 52.58], [0.46, 1.48, 51.71], [3.48, 1.18, 51.8], [3.01, 10.0, 51.48], [2.68, 4.01, 51.53], [0.88, 2.56, 50.38], [2.49, 10.13, 49.81], [1.89, 3.79, 50.33], [1.01, 5.0, 49.9], [0.83, 10.92, 49.64], [2.75, 3.39, 49.04], [2.73, 8.64, 48.87], [3.44, 0.33, 48.59], [3.34, 6.24, 48.51], [0.19, 0.02, 48.28], [0.24, 5.51, 48.37], [2.49, 2.01, 47.96], [2.59, 7.43, 47.94], [0.84, 1.24, 47.64], [1.12, 7.03, 47.75], [0.32, 10.03, 47.39], [0.27, 4.09, 47.19], [3.13, 7.84, 46.56], [3.25, 2.46, 46.36], [4.11, 9.29, 46.02], [4.12, 3.68, 46.02], [3.25, 4.9, 45.68], [3.13, 10.74, 45.49], [0.26, 3.25, 44.86], [0.36, 8.65, 44.65], [1.11, 0.34, 44.32], [0.9, 6.19, 44.3], [2.57, 11.16, 44.12], [2.59, 5.54, 44.11], [0.2, 1.81, 43.73], [0.2, 7.43, 43.73], [3.28, 1.17, 43.54], [3.5, 7.02, 43.52], [2.74, 9.95, 43.19], [2.64, 4.1, 42.99], [0.75, 7.84, 42.36], [0.87, 2.46, 42.16], [1.73, 9.29, 41.83], [1.74, 3.68, 41.83], [0.87, 4.9, 41.49], [0.74, 10.74, 41.29], [2.64, 3.25, 40.66], [2.74, 8.65, 40.45], [3.49, 0.34, 40.12], [3.28, 6.19, 40.11], [0.19, 11.16, 39.93], [0.21, 5.54, 39.92], [2.58, 1.81, 39.53], [2.58, 7.43, 39.53], [0.9, 1.17, 39.35], [1.12, 7.02, 39.33], [0.35, 9.95, 39.0], [0.26, 4.1, 38.79], [3.13, 7.84, 38.16], [3.25, 2.46, 37.97], [4.11, 9.29, 37.63], [4.12, 3.68, 37.63], [3.25, 4.9, 37.29], [3.13, 10.74, 37.1], [0.25, 3.29, 36.43], [0.48, 8.58, 36.41], [1.14, 0.34, 35.8], [0.95, 6.1, 36.22], [2.63, 11.19, 35.71], [2.56, 5.36, 35.68], [0.27, 1.87, 35.27], [0.34, 7.32, 35.56], [3.33, 1.22, 35.19], [3.57, 7.04, 35.32], [2.86, 10.05, 34.69], [2.46, 4.26, 34.26], [1.01, 7.65, 34.24], [0.73, 2.59, 33.66], [2.67, 8.37, 34.13], [1.26, 4.0, 33.27], [0.3, 5.15, 33.27], [1.69, 3.93, 31.74], [3.65, 7.93, 32.74], [3.77, 6.02, 31.08], [0.79, 5.56, 31.15], [3.17, 7.41, 31.36], [1.63, 7.17, 31.47], [3.47, 8.49, 30.38]], "relaxed_positions_A": [[3.57, 2.81, 6.64], [3.57, 5.62, 6.64], [1.19, 4.34, 7.37], [1.19, 1.27, 7.36], [2.38, 5.62, 8.05], [0.01, 5.62, 8.05], [3.58, 1.26, 8.78], [3.58, 4.36, 8.78], [1.2, 5.62, 9.51], [1.19, 2.81, 9.75], [3.57, 5.62, 11.35], [3.57, 2.81, 11.53], [1.19, 1.56, 12.25], [1.19, 4.06, 12.25], [2.38, 2.81, 12.97], [0.0, 2.81, 12.97], [3.57, 4.06, 13.69], [3.57, 1.56, 13.69], [1.19, 2.81, 14.41], [1.19, 0.0, 14.59], [3.57, 2.81, 16.21], [3.57, 5.62, 16.39], [1.19, 4.37, 17.11], [1.19, 1.25, 17.11], [2.38, 5.62, 17.84], [0.0, 5.62, 17.84], [3.57, 1.25, 18.56], [3.57, 4.37, 18.56], [1.19, 5.62, 19.28], [1.19, 2.81, 19.46], [3.57, 5.62, 21.08], [3.57, 2.81, 21.26], [1.19, 1.56, 21.98], [1.19, 4.06, 21.98], [2.38, 2.81, 22.7], [0.0, 2.81, 22.7], [3.57, 4.06, 23.42], [3.57, 1.56, 23.42], [1.19, 2.81, 24.14], [1.21, 0.01, 24.3], [3.58, 2.79, 25.92], [3.34, 5.58, 26.28], [0.96, 4.31, 26.97], [1.29, 1.31, 26.79], [2.49, 0.04, 27.48], [0.09, 0.05, 27.48], [3.67, 1.29, 28.2], [3.34, 4.29, 28.36], [1.29, 0.04, 28.89], [1.25, 2.64, 29.1], [3.57, 8.43, 6.64], [3.57, 0.0, 6.64], [1.19, 9.96, 7.37], [1.19, 6.89, 7.36], [2.38, 0.0, 8.05], [0.01, 0.0, 8.05], [3.58, 6.87, 8.78], [3.58, 9.97, 8.78], [1.2, 0.0, 9.51], [1.19, 8.42, 9.75], [3.57, 11.23, 11.35], [3.57, 8.42, 11.53], [1.19, 7.17, 12.25], [1.19, 9.67, 12.25], [2.38, 8.42, 12.97], [0.0, 8.42, 12.97], [3.57, 9.67, 13.69], [3.57, 7.17, 13.69], [1.19, 8.42, 14.41], [1.19, 5.62, 14.59], [3.57, 8.42, 16.21], [3.57, 11.23, 16.39], [1.19, 9.98, 17.11], [1.19, 6.86, 17.11], [2.38, 11.23, 17.84], [0.0, 11.23, 17.84], [3.57, 6.86, 18.56], [3.57, 9.98, 18.56], [1.19, 11.23, 19.28], [1.19, 8.42, 19.46], [3.57, 11.23, 21.08], [3.57, 8.42, 21.26], [1.19, 7.17, 21.98], [1.19, 9.67, 21.98], [2.38, 8.42, 22.7], [0.0, 8.42, 22.7], [3.57, 9.67, 23.42], [3.57, 7.17, 23.42], [1.19, 8.42, 24.14], [1.17, 5.61, 24.34], [3.56, 8.44, 25.94], [3.67, 0.05, 26.03], [1.29, 10.03, 26.75], [0.96, 6.8, 27.0], [2.17, 5.56, 27.69], [4.52, 5.55, 27.7], [3.33, 6.79, 28.34], [3.67, 10.03, 28.13], [0.97, 5.48, 29.21], [1.13, 8.67, 29.09], [3.67, 10.68, 53.95], [1.55, 0.22, 52.75], [3.07, 11.06, 52.69], [0.63, 1.39, 51.81], [3.66, 1.08, 51.91], [3.18, 9.91, 51.59], [2.86, 3.91, 51.64], [1.06, 2.46, 50.48], [2.67, 10.03, 49.92], [2.06, 3.7, 50.43], [1.18, 4.9, 50.01], [1.0, 10.82, 49.74], [2.92, 3.3, 49.15], [2.91, 8.54, 48.98], [3.61, 0.23, 48.7], [3.52, 6.14, 48.62], [0.37, -0.08, 48.38], [0.42, 5.42, 48.48], [2.67, 1.92, 48.06], [2.76, 7.33, 48.04], [1.02, 1.14, 47.75], [1.3, 6.93, 47.86], [0.5, 9.93, 47.49], [0.44, 3.99, 47.3], [3.31, 7.75, 46.66], [3.43, 2.36, 46.47], [4.29, 9.19, 46.13], [4.3, 3.58, 46.13], [3.43, 4.8, 45.79], [3.3, 10.64, 45.6], [0.43, 3.16, 44.97], [0.53, 8.55, 44.76], [1.29, 0.24, 44.43], [1.08, 6.09, 44.41], [2.75, 11.06, 44.23], [2.77, 5.45, 44.22], [0.38, 1.72, 43.84], [0.37, 7.33, 43.83], [3.45, 1.07, 43.65], [3.67, 6.92, 43.63], [2.91, 9.85, 43.3], [2.82, 4.0, 43.1], [0.92, 7.75, 42.47], [1.04, 2.36, 42.27], [1.91, 9.19, 41.93], [1.92, 3.58, 41.93], [1.05, 4.8, 41.59], [0.92, 10.64, 41.4], [2.82, 3.16, 40.77], [2.91, 8.55, 40.56], [3.67, 0.24, 40.23], [3.46, 6.09, 40.22], [0.37, 11.06, 40.04], [0.38, 5.45, 40.02], [2.76, 1.72, 39.64], [2.75, 7.33, 39.64], [1.07, 1.07, 39.46], [1.29, 6.92, 39.44], [0.53, 9.85, 39.11], [0.44, 4.0, 38.9], [3.31, 7.75, 38.27], [3.43, 2.36, 38.08], [4.29, 9.19, 37.74], [4.3, 3.58, 37.74], [3.43, 4.8, 37.4], [3.3, 10.64, 37.2], [0.45, 3.14, 36.58], [0.75, 8.55, 36.57], [1.22, 0.2, 35.96], [1.34, 6.09, 36.32], [2.73, 11.11, 35.86], [3.02, 5.24, 35.62], [0.34, 1.73, 35.42], [0.64, 7.27, 35.72], [3.37, 1.17, 35.38], [3.83, 7.08, 35.53], [3.01, 10.02, 34.81], [2.14, 4.21, 34.41], [1.22, 7.62, 34.35], [0.49, 2.51, 33.78], [2.9, 8.3, 34.33], [0.81, 4.03, 33.69], [-0.25, 4.93, 34.31], [1.01, 4.28, 32.16], [3.69, 8.04, 32.79], [3.75, 6.04, 31.3], [0.75, 5.71, 31.02], [3.18, 7.47, 31.45], [1.64, 7.25, 31.51], [3.55, 8.46, 30.4]], "largest_force_eV_per_A": 0.071}, "notes_on_the_results": {"warnings": ["Alone, the slab of GaPO₄ has states deep in its gap, as a face that isn't fully reconstructed does. Its bare levels, the dipole and the work may therefore be far from a real surface's, and so may the line-up where the crystals hardly bond.", "The joined cell has rearranged, moving an atom of O in GaPO₄ by 2.1 Å, and another search could end elsewhere.", "Alone, the slab of GaPO₄ has rearranged, moving an atom of O by 1.9 Å. Its bare levels are that slab's, and the work is measured against it.", "The joined cell is the search's own, and wasn't started again from the lower bare film, so it may not be the lowest. A lower one would have a higher work, and could have another line-up and dipole.", "The comparison with measurements had each search's own bare slabs and joined cell, so it doesn't test a work that is found this way.", "The comparison with measurements had no search of the whole zone, and took every spin–orbit shift from r²SCAN, so it doesn't test how the edges of BaNiO₃ are found here."]}, "run_times": ["structure search with the learned potential PET-MAD and D3 (190 atoms): 943 s on 16 vCPUs (AMD EPYC).", "r²SCAN+rVV10 potentials and edges of a bulk crystal in our DFT code, 2 runs (10 to 18 atoms): 5 to 11 s each on 16 vCPUs (AMD EPYC).", "HSE06 band edges of a bulk crystal in our DFT code, 2 runs (10 to 18 atoms): 9 to 16 s each on 16 vCPUs (AMD EPYC).", "r²SCAN+rVV10 relaxation of a slab in our DFT code, 3 runs (90 to 190 atoms): 146 to 2,211 s each on 16 vCPUs (Intel Xeon).", "r²SCAN+rVV10 single point of a slab in our DFT code, 3 runs (90 to 190 atoms): 84 to 273 s each on 16 vCPUs (AMD EPYC, Intel Xeon).", "r²SCAN+rVV10 relaxation of the film that starts from the table's slab in our DFT code (90 atoms): 164 s on 16 vCPUs (Intel Xeon).", "r²SCAN+rVV10 single point of the film that starts from the table's slab in our DFT code (90 atoms): 57 s on 16 vCPUs (Intel Xeon).", "HSE06 band edges of BaNiO₃, at listed points and over the zone, in our DFT code (10 atoms): 20 s on 16 vCPUs (Intel Xeon).", "HSE06 band edges of GaPO₄, at listed points and over the zone, in our DFT code (18 atoms): 26 s on 16 vCPUs (AMD EPYC)."]}